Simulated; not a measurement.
{"formula": "FrCeZnSe3", "space_group": "Cmcm", "property": "magnetic ground state among collinear orders", "method": {"name": "r²SCAN+rVV10", "program": "dft", "known_error": "On compounds of Ce, Yb and the actinides in our tests, it told rightly whether a magnet has a net moment or is an antiferromagnet in 29 of 41, and gave moments to 30 of 43 that have no magnetic order."}, "notes": ["The moments are spins alone, and a site's is that within a sphere whose radius is about 0.4 of its atom's shortest bond.", "The values with spin–orbit coupling rest on a further run, with no atom moved and the spins started along c. All the others leave it out. A small change in Ce's spin doesn't show that the coupling matters little.", "Nearly all the compounds of Fr from which the hull is built are copies of like elements' compounds, so a missing competing phase is likelier than usual.", "r²SCAN leaves the 4f electron of trivalent Ce at the Fermi level, which can make an insulator a metal. A partly filled 4f shell has several states in r²SCAN, and a calculation can end in one that is up to 0.1 eV per atom above the lowest.", "The moment on Ce is the spin alone, without the orbital moment, which opposes the spin and is usually larger."], "caution": "Some of these results are doubtful; see the notes after them.", "structure": {"cell": {"a": 4.275, "b": 16.035, "c": 11.327}, "sites": [["Fr", "4c", 0, 0.2607, 0.25], ["Ce", "4a", 0, 0, 0], ["Zn", "4c", 0, 0.5409, 0.25], ["Se", "4c", 0, 0.9485, 0.25], ["Se", "8f", 0, 0.3803, 0.5666]], "relaxed_in": "r²SCAN+rVV10", "starting_structure": "a guess, made by putting other elements into another crystal's structure, with its cell estimated from like compounds, by learned potentials and a fit to DFT's volumes"}, "values": {"magnetic_order": "antiferromagnetic", "kind_of_order_is_decided_in_this_method": true, "net_moment_μB_per_formula_unit": 0.0, "site_moments_μB": {"Ce": [1.01, -1.01]}, "with_spin_orbit": {"sizes_of_spin_moments_μB": {"Ce": 1.0}}, "without_it_on_the_same_k_points": {"sizes_of_spin_moments_μB": {"Ce": 1.01}}, "list_of_orders": [{"order": "the ground state's order (spins opposed in all of the Ce–Ce pairs at 4.27 Å, all at 5.66 Å and half at 8.30 Å)", "energy_meV_per_magnetic_atom": -1.2}, {"order": "spins opposed in all of the Ce–Ce pairs at 4.27 Å, half at 5.66 Å and half at 8.30 Å", "energy_meV_per_magnetic_atom": -1.0}, {"order": "spins opposed in all of the Ce–Ce pairs at 4.27 Å, none at 5.66 Å and half at 8.30 Å", "energy_meV_per_magnetic_atom": -0.7}, {"order": "spins opposed in none of the Ce–Ce pairs at 4.27 Å, all at 5.66 Å and all at 8.30 Å", "energy_meV_per_magnetic_atom": -0.7}, {"order": "parallel spins", "energy_meV_per_magnetic_atom": 0}]}, "ground_state": {"method": "r²SCAN+rVV10", "program": "dft", "energy_above_hull_meV_per_atom": 0}, "notes_on_the_results": {"notes": ["By their coarse meshes of k-points, the list's energies can be several meV off.", "Spins are opposed in all of the Ce–Ce pairs at 4.27 Å and in all at 5.66 Å. The spins form alternating (112) layers, 3.3 Å apart. The pairs that Se bridges at over 140° are Ce–Se–Ce at 5.66 Å (148°), all opposed.", "This is the lowest state found from ten collinear starts. The list's distances and energies, per Ce, are from rougher runs with fewer k-points, on the structure relaxed from parallel spins. With the full k-points, and relaxed only where that promised a gain, this state lies 1.2 meV per Ce below parallel spins. Relaxing this order promised next to no gain, so its structure is the one to which the parallel start relaxed. The list leaves out further states, from −0.6 up.", "Beside the open 4f shell of trivalent Ce, the gap in r²SCAN+rVV10 usually opens at the 4f levels, and one of this size was typically a third of HSE06's in our tests."]}}